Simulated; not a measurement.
{"material": "VNi3", "structure_type": "space group I4/mmm", "space_group": "I4/mmm (139)", "method": "Plane-wave PAW DFT, on a perfect, fully ordered crystal. r²SCAN, PBEsol and RPBE each relaxed it at 0 K within its space group, and searched its primitive cell for a lower electronic or magnetic state. Each keeps its own lattice. The main method is r²SCAN, whose lattice and moments any further method takes, with no such search. Spin–orbit coupling is left out unless it's named. The values are thermal means at 295 K over the interpolated bands' Fermi surface, of both spins. ρλ is the resistivity times the mean free path if every state has the same path, and at equal specularity and reflection a lower one usually means that walls and grain boundaries cost less. Its mean is that of the mean conductivity. The ballistic conductance is per area of the named plane. Sheets are counted in the double-zone scheme where the space group sticks bands together. A separate HSE06 run did search for a lower state, and the doubts give its result. These values have no lab check of their own.", "conventional_cell_by_method": {"r²SCAN": {"a_A": 3.489, "c_A": 7.1316}, "PBEsol": {"a_A": 3.4799, "c_A": 7.1106}, "RPBE": {"a_A": 3.5596, "c_A": 7.2737}}, "primitive_cell_in_r²SCAN": {"vectors_A": [[-1.7445, 1.7445, 3.5658], [1.7445, -1.7445, 3.5658], [1.7445, 1.7445, -3.5658]], "fractional_sites": [["V", 0.0, 0.0, 0.0], ["Ni", 0.5, 0.5, 0.0], ["Ni", 0.75, 0.25, 0.5], ["Ni", 0.25, 0.75, 0.5]]}, "doubts": ["Some of these results are doubtful; see the notes after them."], "by_method": {"r²SCAN": {"rho_lambda_1e-16_ohm_m2": {"along a": 12.4, "along c": 11.4, "mean": 12.0}, "ballistic_conductance_1e15_S_m2": {"(001)": 0.635, "(100)": 0.59, "(110)": 0.628, "(101)": 0.6, "(111)": 0.632, "mean over all planes": 0.623}, "area_of_both_spins_per_A2": 25.4, "mean_speed_1e5_m_s": 3.75, "states_per_eV_and_atom": 0.536}, "PBEsol": {"rho_lambda_1e-16_ohm_m2": {"along a": 11.8, "along c": 11.4, "mean": 11.7}, "ballistic_conductance_1e15_S_m2": {"(001)": 0.648, "(100)": 0.616, "(110)": 0.654, "(101)": 0.618, "(111)": 0.654, "mean over all planes": 0.642}, "area_of_both_spins_per_A2": 26.2, "mean_speed_1e5_m_s": 3.56, "states_per_eV_and_atom": 0.58}, "RPBE": {"rho_lambda_1e-16_ohm_m2": {"along a": 12.4, "along c": 12.1, "mean": 12.3}, "ballistic_conductance_1e15_S_m2": {"(001)": 0.612, "(100)": 0.588, "(110)": 0.626, "(101)": 0.589, "(111)": 0.625, "mean over all planes": 0.612}, "area_of_both_spins_per_A2": 24.9, "mean_speed_1e5_m_s": 3.36, "states_per_eV_and_atom": 0.627}, "r²SCAN with spin–orbit coupling": {"rho_lambda_1e-16_ohm_m2": {"along a": 12.4, "along c": 11.4, "mean": 12.1}, "ballistic_conductance_1e15_S_m2": {"(001)": 0.634, "(100)": 0.588, "(110)": 0.626, "(101)": 0.598, "(111)": 0.631, "mean over all planes": 0.622}, "area_of_both_spins_per_A2": 25.3, "mean_speed_1e5_m_s": 3.73, "states_per_eV_and_atom": 0.534}, "LAK": {"rho_lambda_1e-16_ohm_m2": {"along a": 13.1, "along c": 11.3, "mean": 12.4}, "ballistic_conductance_1e15_S_m2": {"(001)": 0.629, "(100)": 0.56, "(110)": 0.596, "(101)": 0.581, "(111)": 0.607, "mean over all planes": 0.605}, "area_of_both_spins_per_A2": 24.6, "mean_speed_1e5_m_s": 3.83, "states_per_eV_and_atom": 0.503}, "TASK": {"rho_lambda_1e-16_ohm_m2": {"along a": 12.2, "along c": 11.6, "mean": 12.0}, "ballistic_conductance_1e15_S_m2": {"(001)": 0.63, "(100)": 0.596, "(110)": 0.634, "(101)": 0.603, "(111)": 0.637, "mean over all planes": 0.626}, "area_of_both_spins_per_A2": 25.5, "mean_speed_1e5_m_s": 3.92, "states_per_eV_and_atom": 0.516}, "HSE06": {"rho_lambda_1e-16_ohm_m2": {"along a": 12.0, "along c": 13.6, "mean": 12.5}, "ballistic_conductance_1e15_S_m2": {"(001)": 0.563, "(100)": 0.593, "(110)": 0.637, "(101)": 0.586, "(111)": 0.629, "mean over all planes": 0.602}, "area_of_both_spins_per_A2": 24.5, "mean_speed_1e5_m_s": 5.26, "states_per_eV_and_atom": 0.344}}, "mean_rho_lambda": {"range_across_methods_as_percent_of_their_mean": 6.4, "over_copper's_in_the_same_functional": {"r²SCAN": 1.83, "PBEsol": 1.79, "RPBE": 1.77, "r²SCAN with spin–orbit coupling": 1.83, "LAK": 1.88, "TASK": 1.82, "HSE06": 1.89}}, "sheets_in_r²SCAN_at_0_K_with_at_least_1_percent_of_the_area": [{"copies": 1, "form": "open", "percent_of_the_area": 90.0, "mean_speed_1e5_m_s": 3.52}, {"copies": 1, "form": "closed, around holes", "percent_of_the_area": 7.9, "mean_speed_1e5_m_s": 7.4}, {"copies": 4, "form": "closed, around electrons", "percent_of_the_area": 2.5, "mean_speed_1e5_m_s": 0.891}], "percent_of_the_projected_states_within_0.1_eV_of_the_Fermi_level_in_r²SCAN": {"V s": 2, "V p": 1, "V d": 42, "Ni s": 3, "Ni p": 4, "Ni d": 47}, "notes_on_the_results": {"doubts": ["In HSE06 the program warned of a possible lower state, with a gap or unpaired spins, though true metals can get that warning too. A search of the primitive cell found one 14 meV an atom lower, with moments of up to 0.96 µB. All other HSE06 values here are of the higher state. In HSE06 the lower one's mean ρλ is 14.5e-16 Ω m², or 1.16 times the higher one's. Hybrids tend to overstate metals' magnetism, and no finer mesh was tried, so the real crystal may have no such state."]}, "run_times": ["r²SCAN relaxation of the crystal, with a search for lower electronic states, in the DFT code (4 atoms): 460 s on 32 vCPUs (Intel Xeon).", "PBEsol relaxation of the crystal, with a search for lower electronic states, in the DFT code (4 atoms): 223 s on 32 vCPUs (Intel Xeon).", "RPBE relaxation of the crystal, with a search for lower electronic states, in the DFT code (4 atoms): 363 s on 32 vCPUs (Intel Xeon).", "r²SCAN Fermi surface, in the DFT code (4 atoms): 19 s on 16 vCPUs (AMD EPYC).", "PBEsol Fermi surface, in the DFT code (4 atoms): 19 s on 16 vCPUs (AMD EPYC 9755).", "RPBE Fermi surface, in the DFT code (4 atoms): 14 s on 16 vCPUs (AMD EPYC 9755).", "r²SCAN with spin–orbit coupling Fermi surface, in the DFT code (4 atoms): 37 s on 16 vCPUs (AMD EPYC).", "LAK Fermi surface, in the DFT code (4 atoms): 36 s on 16 vCPUs (Intel Xeon).", "TASK Fermi surface, in the DFT code (4 atoms): 34 s on 16 vCPUs (Intel Xeon).", "HSE06 Fermi surface, in the DFT code (4 atoms): 61 s on 16 vCPUs (Intel Xeon 6975P-C).", "HSE06 Fermi surface after a search for lower electronic states, in the DFT code (4 atoms): 1,687 s on 16 vCPUs (Intel Xeon)."]}